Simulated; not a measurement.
{"film": "amorphous In–Ga–Zn oxide (In:Ga:Zn = 1:1:2)", "defect": "an added H₂ molecule", "series": "H₂ molecules in amorphous In–Ga–Zn oxide (In:Ga:Zn = 1:1:2), from site to site", "method": "Plane-wave PAW DFT in our DFT code, at the one k-point (¼, ¼, ¼) and at the film's own fixed lattice. r²SCAN found the structures, with the middle of a smooth cutoff at 330 eV in the searches and then at 540 eV. HSE06, DD-PBE0 and HISS are single points at those structures, at 510 eV. DD-PBE0 has 1/ε∞ = 0.28 of exact exchange, by the film's calculated ε∞, and HISS is a double range-separated hybrid. An even number of electrons was relaxed without spin, and then tested for a lower magnetic state in r²SCAN, but in the hybrids only at saddles with a narrow gap. \"HSE06, relaxed\" is no single point, but has each structure converged again in HSE06. At each charge DFT relaxed starting structures about the site, and for a full shell that stayed there a learned potential proposed more. The lowest form at the site was taken, which needn't be the lowest in the cell. Where hops were searched, it then settled, step by step, into any lower minimum that it reaches with its electrons kept, either over less than 0.2 eV or, if that minimum is no hop away, by a way no higher than its lowest hop. Values are for the settled form unless they say otherwise. Only intact H₂ was searched, and a split pair may lie lower. Its turning is treated as a harmonic vibration, which is crude in a wide void. A hop moves an O or H by over 1.5 Å to another site, or changes what an H is bonded to. It keeps any trapped electrons at every minimum and saddle on its way, and in r²SCAN has a barrier back of at least 0.15 eV. Its barrier is r²SCAN's highest saddle over the start, with no zero-point energy or correction for images. Where it has several, those within 0.1 eV of that one were tested too, and some lower ones, as where its prefactor is large. Its rate adds the waiting time over any of them that lengthens the wait by a quarter or more in some method. An untested one may still be the slowest. A rate is along that one way, and counts no time in any minimum but the start. A hop's end may fall further. A single hop may be undone, so these aren't the activation energies of diffusion. Climbing-image nudged elastic bands (NEBs) ran towards the likeliest neighbouring minima. A saddle was sought at each hump, and any that converged was relaxed down both sides, until saddles, or NEBs with no hump, joined the two ends, or a few rounds had run. The lowest hops found are given, with each sort of end in turn. Rates are from harmonic transition-state theory with quantum modes and no thermal expansion, times Skodje and Truhlar's tunnelling factor for a parabolic barrier. A prefactor is one saddle's rate divided by exp(−barrier/kT), so it includes the zero-point energy, which the barrier leaves out. Every method's rate has r²SCAN's prefactor, in which any other mode within 15 cm⁻¹ of zero counts as 15. The modes are the whole cell's, at the lower cutoff. Structures and charges are r²SCAN's. In, Ga and Zn count as bonded to O within 2.65, 2.35 and 2.5 Å, and to H within 2.45, 2.2 and 2.25. A bond to O is broken or made if it passes that by 0.15 Å on both sides. Coordinates are in Å from the O, the vacant site, the H or the middle of two H.", "film's_making": "The film is modelled by 8 cubic, periodic and stoichiometric cells of 162 atoms, with no surface and no hydrogen of their own. A learned potential cooled each from a melt, at 30 K/ps from 1,900 to 700 K, at no pressure. Most compositions were cooled more slowly, but those like this one then tend to crystallise. r²SCAN relaxed the cells to zero pressure, though a cube keeps a shear stress of about 1 GPa, and aged them: it put a vacancy (neutral, and +2) or a proton at each O, or a hydride beside each metal atom, relaxed, undid that and relaxed again, and kept any form that was over 0.04 eV lower with no O–O or metal–metal bond. A wider search can still find lower ones. A sputtered or ALD film isn't made so, and its structure may differ.", "known_errors": "At 34 sites r²SCAN's search was repeated with twice the effort and another seed. Of their 50 lowest barriers, 37 stayed within 0.05 eV. The rest moved by a median of 24%, and three several-fold, mostly as the defect began in another form. At the full cutoff and with opposite finite differences, 12 hops' r²SCAN prefactors moved by 0.08 of a decade (root mean square; 20%), but the harmonic approximation itself wasn't tested. Converged again in cells eight times as large, in r²SCAN at the lower cutoff, 61 barriers moved by 0.10 eV (root mean square; 12% of their mean), and most where the defect rearranges the film widely. Nine more had saddles whose filled level lay over r²SCAN's conduction edge or within 0.3 eV of it, and at least four of those ionised. Even with their electrons kept at the defect, the nine fell by 25% on average (17% in HSE06 at those structures), and two by over 75%. At the same structures, 31 r²SCAN barriers differed in VASP by 0.05 eV (root mean square; 6%). Against the RPA at the same structures, 36 barriers of defects with H were on average 12% lower in r²SCAN, and 7 to 8% in HSE06 and DD-PBE0, while HISS's scattered by 12%. For 24 of bare vacancies, the root mean square difference was 5% in HSE06 and DD-PBE0, 10% in r²SCAN and 14% in HISS.", "lab_check": "We found no measured barrier or rate that is known to be this defect's, so these values are unchecked. Models of films' anneals and transistors' drift that were built on like calculations have missed their tests against measurements.", "cell": {"atoms": "In18 Ga18 Zn36 O90", "side_Å": 12.73, "film's_density_g/cm³": 5.67}, "site": "cell 4, site 75, an O that was chosen beside its cell's widest void", "charges": [{"charge": "0", "start": {"hydrogen_is": "H₂", "hydrogen": [{"nearest_O_Å": 2.245, "other_H_Å": 0.747, "Bader_charge_e": 0.0}, {"nearest_O_Å": 2.452, "other_H_Å": 0.747, "Bader_charge_e": -0.01}]}, "search": "66 relaxations at neighbouring places, 42 NEBs and 42 saddles", "hops": [{"hop": "H₂ moves to another place", "saddles_on_the_way": 1, "H_moves_Å": [4.4, 5.01], "film's_change": {"furthest_move": "O by 0.76 Å", "move_over_0.5_Å": "1 O and 1 Zn", "bonds_broken": "1 Zn–O", "bonds_made": "1 In–O and 1 Zn–O"}, "saddle": {"its_unstable_mode_moves_most": "H", "hydrogen": [{"nearest_O_Å": 1.925, "other_H_Å": 0.75, "Bader_charge_e": 0.08}, {"nearest_O_Å": 2.307, "its_metals": "Ga at 2.20 Å (4 O)", "other_H_Å": 0.75, "Bader_charge_e": -0.11}], "atoms_within_3.5_Å_of_the_moving_H_xyz": "H 0.00 0.00 0.00; H 0.18 0.72 0.09; Ga -0.27 -1.90 -1.06; O 0.28 -2.19 0.67; O -1.72 -0.86 -1.47; Zn 0.81 -1.02 2.07; Zn -1.55 1.05 -1.80; O 0.17 2.33 1.15; O 0.48 1.39 -2.40; O 2.24 0.28 1.96; O 1.13 -1.69 -2.27; In -1.04 1.51 2.57; Ga 1.97 2.08 1.64", "imaginary_wavenumber_cm⁻¹": 275}, "end": {"hydrogen_is": "H₂", "hydrogen": [{"nearest_O_Å": 2.226, "other_H_Å": 0.75, "Bader_charge_e": -0.02}, {"nearest_O_Å": 2.226, "other_H_Å": 0.75, "Bader_charge_e": -0.01}]}, "end_over_the_start_eV": {"r²SCAN": 0.08, "HSE06": 0.1, "DD-PBE0": 0.09, "HISS": 0.11, "HSE06, relaxed": 0.11}, "barrier_eV": {"r²SCAN": 0.39, "HSE06": 0.4, "DD-PBE0": 0.39, "HISS": 0.4, "HSE06, relaxed": 0.41}, "barrier's_range_across_methods": {"eV": 0.02, "percent_of_their_mean": 5}, "zero-point_change_eV": 0.0, "rates": {"100 °C": {"prefactor_THz": 2.0, "log10_of_the_rate_per_second": {"r²SCAN": 7.0, "HSE06": 6.9, "DD-PBE0": 7.1, "HISS": 6.9, "HSE06, relaxed": 6.8}, "range_in_decades": 0.3, "H's_rate_over_D's": 1.4}, "250 °C": {"prefactor_THz": 2.0, "log10_of_the_rate_per_second": {"r²SCAN": 8.5, "HSE06": 8.4, "DD-PBE0": 8.6, "HISS": 8.4, "HSE06, relaxed": 8.4}, "range_in_decades": 0.2, "H's_rate_over_D's": 1.4}, "400 °C": {"prefactor_THz": 2.0, "log10_of_the_rate_per_second": {"r²SCAN": 9.3, "HSE06": 9.3, "DD-PBE0": 9.4, "HISS": 9.3, "HSE06, relaxed": 9.2}, "range_in_decades": 0.2, "H's_rate_over_D's": 1.4}}}, {"hop": "from H₂ to one H on metal and a hydroxyl", "saddles_on_the_way": 1, "H_moves_Å": [2.02, 1.69], "film's_change": {"furthest_move": "O by 0.77 Å", "move_over_0.5_Å": "2 O", "bonds_broken": "1 In–O and 1 Zn–O", "bonds_made": "1 In–O and 1 Zn–O"}, "saddle": {"its_unstable_mode_moves_most": "O", "hydrogen": [{"nearest_O_Å": 2.281, "its_metals": "In at 2.15 Å (4 O), Zn at 2.16 Å (4 O)", "other_H_Å": 0.88, "Bader_charge_e": -0.36}, {"nearest_O_Å": 1.413, "next_O_Å": 2.69, "between_those_O_Å": 3.12, "nearest_O's_metals": "Ga at 1.84 Å (4 O), Zn at 1.95 Å (4 O)", "other_H_Å": 0.88, "Bader_charge_e": 0.33}], "moving_O's_metals": "Ga at 1.84 Å (4 O), Zn at 1.95 Å (4 O)", "atoms_within_3.5_Å_of_the_moving_O_xyz": "O 0.00 0.00 0.00; H 0.19 0.25 1.38; Ga 1.36 -1.24 0.01; Zn 0.13 1.82 -0.67; H 0.47 0.33 2.21; In -1.19 -2.19 -1.30; O 0.69 -2.80 -0.77; O 2.06 -1.66 1.64; O -0.70 1.61 -2.59; O 2.69 -1.03 -1.26; O 2.07 2.07 -1.34; O -2.97 1.54 0.18; O -2.66 -0.73 -1.98; O -0.23 -1.41 -3.18", "imaginary_wavenumber_cm⁻¹": 401}, "end": {"hydrogen_is": "one H on metal and a hydroxyl", "hydrogen": [{"nearest_O_Å": 2.527, "its_metals": "Zn at 1.65 Å (3 O), In at 1.98 Å (4 O)", "other_H_Å": 2.154, "Bader_charge_e": -0.44}, {"nearest_O_Å": 0.969, "next_O_Å": 2.81, "between_those_O_Å": 3.64, "nearest_O's_metals": "Ga at 1.89 Å (4 O), Zn at 2.04 Å (4 O)", "other_H_Å": 2.154, "Bader_charge_e": 0.6}]}, "end_over_the_start_eV": {"r²SCAN": -0.11, "HSE06": -0.16, "DD-PBE0": -0.16, "HISS": -0.04, "HSE06, relaxed": -0.16}, "barrier_eV": {"r²SCAN": 0.5, "HSE06": 0.54, "DD-PBE0": 0.55, "HISS": 0.68, "HSE06, relaxed": 0.54}, "barrier's_range_across_methods": {"eV": 0.18, "percent_of_their_mean": 33}, "zero-point_change_eV": -0.03, "rates": {"100 °C": {"prefactor_THz": 4.1, "log10_of_the_rate_per_second": {"r²SCAN": 5.9, "HSE06": 5.4, "DD-PBE0": 5.2, "HISS": 3.4, "HSE06, relaxed": 5.3}, "range_in_decades": 2.5, "H's_rate_over_D's": 1.8}, "250 °C": {"prefactor_THz": 2.5, "log10_of_the_rate_per_second": {"r²SCAN": 7.6, "HSE06": 7.2, "DD-PBE0": 7.1, "HISS": 5.8, "HSE06, relaxed": 7.2}, "range_in_decades": 1.8, "H's_rate_over_D's": 1.7}, "400 °C": {"prefactor_THz": 1.8, "log10_of_the_rate_per_second": {"r²SCAN": 8.5, "HSE06": 8.2, "DD-PBE0": 8.1, "HISS": 7.1, "HSE06, relaxed": 8.2}, "range_in_decades": 1.4, "H's_rate_over_D's": 1.6}}}, {"hop": "from H₂ to one H on metal and a hydroxyl", "saddles_on_the_way": 1, "H_moves_Å": [0.86, 1.66], "film's_change": {"furthest_move": "O by 0.71 Å", "move_over_0.5_Å": "3 O and 1 Zn", "bonds_broken": "1 In–O and 2 Zn–O", "bonds_made": "1 In–O and 2 Zn–O"}, "saddle": {"its_unstable_mode_moves_most": "H", "hydrogen": [{"nearest_O_Å": 2.279, "its_metals": "In at 2.19 Å (5 O)", "other_H_Å": 1.08, "Bader_charge_e": -0.42}, {"nearest_O_Å": 1.214, "next_O_Å": 2.9, "between_those_O_Å": 3.07, "nearest_O's_metals": "Ga at 1.87 Å (4 O), Zn at 2.02 Å (4 O)", "other_H_Å": 1.08, "Bader_charge_e": 0.42}], "atoms_within_3.5_Å_of_the_moving_H_xyz": "H 0.00 0.00 0.00; H -0.31 -0.57 0.86; O 0.49 0.41 -1.03; Ga 1.97 -0.74 -1.03; O 2.62 -1.06 0.64; Zn 0.70 2.29 -1.73; O -1.54 -2.40 -0.83; In -0.55 -1.66 -2.43; O -0.72 2.28 1.84; O 1.32 -2.28 -1.84; O -2.31 2.05 -0.95; In -1.28 -1.87 2.32; O -2.98 -1.02 1.43", "imaginary_wavenumber_cm⁻¹": 1172}, "end": {"hydrogen_is": "one H on metal and a hydroxyl", "hydrogen": [{"nearest_O_Å": 2.681, "its_metals": "In at 1.77 Å (5 O)", "other_H_Å": 2.393, "Bader_charge_e": -0.39}, {"nearest_O_Å": 0.968, "next_O_Å": 2.57, "between_those_O_Å": 3.37, "nearest_O's_metals": "Ga at 1.91 Å (4 O), Zn at 1.99 Å (4 O)", "other_H_Å": 2.393, "Bader_charge_e": 0.6}]}, "end_over_the_start_eV": {"r²SCAN": 0.32, "HSE06": 0.25, "DD-PBE0": 0.24, "HISS": 0.27, "HSE06, relaxed": 0.24}, "barrier_eV": {"r²SCAN": 0.79, "HSE06": 0.86, "DD-PBE0": 0.88, "HISS": 1.04, "HSE06, relaxed": 0.86}, "barrier's_range_across_methods": {"eV": 0.25, "percent_of_their_mean": 28}, "zero-point_change_eV": -0.09, "rates": {"100 °C": {"prefactor_THz": 140.0, "log10_of_the_rate_per_second": {"r²SCAN": 3.5, "HSE06": 2.5, "DD-PBE0": 2.2, "HISS": 0.1, "HSE06, relaxed": 2.5}, "range_in_decades": 3.4, "H's_rate_over_D's": 5.7}, "250 °C": {"prefactor_THz": 31.0, "log10_of_the_rate_per_second": {"r²SCAN": 5.9, "HSE06": 5.2, "DD-PBE0": 5.0, "HISS": 3.5, "HSE06, relaxed": 5.2}, "range_in_decades": 2.4, "H's_rate_over_D's": 3.4}, "400 °C": {"prefactor_THz": 15.0, "log10_of_the_rate_per_second": {"r²SCAN": 7.3, "HSE06": 6.7, "DD-PBE0": 6.6, "HISS": 5.4, "HSE06, relaxed": 6.7}, "range_in_decades": 1.9, "H's_rate_over_D's": 2.7}}}]}], "note_on_the_runs": "A run of rough relaxations has up to four, with the time of all and the steps of the longest.", "run_times": ["rough r²SCAN relaxations of a search, in our DFT code, 18 runs (164 atoms): 76 to 599 s each on 8 vCPUs (AMD EPYC).", "rough r²SCAN bands, with their saddles and descents, in our DFT code, 42 runs (164 atoms): 96 to 1,929 s each on 8 vCPUs (AMD EPYC).", "r²SCAN saddle search and single point, in our DFT code, 3 runs (164 atoms): 254 to 299 s each on 8 vCPUs (AMD EPYC).", "single points in HSE06, DD-PBE0, HISS, with the search for lower states, in our DFT code, 6 runs (164 atoms): 38 to 52 s each on one H200.", "HSE06 saddle search and single point, in our DFT code, 3 runs (164 atoms): 28 to 37 s each on one H200.", "r²SCAN relaxation and single point, in our DFT code, 3 runs (164 atoms): 210 to 230 s each on 8 vCPUs (AMD EPYC).", "HSE06 relaxation and single point, in our DFT code, 3 runs (164 atoms): 22 to 23 s each on one H200.", "the whole cell's rough r²SCAN force constants, by finite differences, in our DFT code, 4 runs (164 atoms): 191 to 230 s each on one H200."]}